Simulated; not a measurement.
{"material": "R-3 CrCl₃(0001) on Fm-3m MgO(100)", "family": "junctions of semiconductors and insulators", "design": {"substrate": "MgO", "film": "CrCl3", "fit": 1}, "method": "One abrupt interface between two stoichiometric slabs in vacuum, at 0 K, with the film strained to the substrate. Indices are on the axes of each space group's standard setting. Each crystal was relaxed beforehand in r²SCAN+rVV10 in VASP. The learned potential PET-MAD ranked its faces and endings, and with D3 chose the arrangement, and but for magnetic metals and some other magnets set the film's thinning and inner displacements and each slab's far face, which DFT holds as they are. r²SCAN+rVV10 in our DFT code (PAW, 480 eV, dipole correction) relaxed up to 6 Å on each side of the interface, and the same atoms of each slab alone, for up to three pairs of endings. The values are those of the pair with the highest work of separation less the cost of its two cuts, which is the potential's less what the bare slabs gain in DFT. Band edges are those of the unstrained bulk crystals in HSE06, plus any spin–orbit shift from r²SCAN in VASP, lined up by the atoms' potentials in each slab's middle, and followed to the interface along any field there.", "check_against_measurements": {"summary": "The valence offsets were compared with published measurements on 103 pairs, whatever face was measured, and the conduction offsets on 40, many of them derived from measured gaps. They were 0.91 and 0.93 eV off (root mean square). Half of the valence offsets were within 0.38 eV, but 19 missed by over 1 eV, and the worst by 3.9 eV. Sorted afterwards, those with a face that is said to be made neutral by a partly filled plane, or with a warning of a field, did no better than predicting no change, and those with a gap of over 6 eV were about 1.2 eV off. The work and the dipole are unchecked. About a fifth of the library was added after this comparison: most of its magnets, ordered alloys and semimetals, every crystal of over 24 atoms, and those with Pr, Nd or a noble gas.", "properties": {"valence offset": {"bar": "missed, with a mean error in a change of 0.92 eV, against a bar of 0.35 and 1.76 for predicting no change", "least_change_taken_as_resolved": "0.95 eV"}, "conduction offset": {"bar": "missed, with a mean error in a change of 0.70 eV, against a bar of 0.35 and 1.42 for predicting no change", "least_change_taken_as_resolved": "0.95 eV"}}}, "known_limit": "Our DFT code often warns that a k-mesh, which is shifted off Γ, lacks the crystal's symmetry. For 107 bulk crystals with that warning, the HSE06 gaps were within 0.1 eV of VASP's. Its effect on the slabs is untested.", "warnings": ["HSE06 can miss a magnet's gap by over 1 eV. It makes those of iron(III)'s and chromium(III)'s oxides too wide, and those of manganese(II)'s compounds too narrow.", "Nothing tests how far the two crystals would react in time, or whether this interface could be grown. Other faces, endings or oxygen contents can give very different values."], "substrate": {"formula": "MgO", "space_group": "Fm-3m", "lattice_lengths_A": [4.185, 4.185, 4.185], "face": "(100)", "cells_in_the_ending": 1, "outer_planes_before_relaxing": "MgO, MgO at 2.1 Å", "on_the_relaxed_bare_face": "each element's outermost atom lies at a depth of 0.0 Å for O and 0.0 Å for Mg", "hse06_gap_eV": 6.69, "r2scan_rvv10_gap_without_spin_orbit_coupling_eV": 5.78, "spin_orbit_coupling_included": false, "bare_ionisation_energy_eV": 6.3, "bare_electron_affinity_eV": -0.39}, "film": {"formula": "CrCl3", "space_group": "R-3", "lattice_lengths_A": [5.952, 5.952, 17.203], "face": "(0001)", "cells_in_the_ending": 1, "outer_planes_before_relaxing": "Cl₃, Cr₂ at 1.3 Å, Cl₃ at 2.7 Å", "on_the_relaxed_bare_face": "each element's outermost atom lies at a depth of 0.0 Å for Cl and 1.4 Å for Cr", "note": "The lattice lengths are the unstrained crystal's, and the bare levels the strained film's.", "hse06_gap_eV": 3.91, "r2scan_rvv10_gap_without_spin_orbit_coupling_eV": 2.43, "spin_orbit_coupling_included": false, "bare_ionisation_energy_eV": 8.27, "bare_electron_affinity_eV": 4.36}, "fit": "3 cells of CrCl₃(0001) on 10 of MgO(100), with [2-1-10] along [011], in 87.6 Å² and 276 atoms; the film is strained by −0.6% and −4.3% in the plane and +2.7% along its normal", "values": {"valence_offset_eV": -2.02, "conduction_offset_eV": -4.8, "work_of_separation_J_per_m2": 0.32, "shortest_distance_across_A": 3.05, "interface_dipole_eV": -0.04, "alignment": "staggered (type II), with the lower conduction edge in CrCl₃ and the higher valence edge in MgO"}, "standard_errors": {}, "definitions": {"valence_offset_eV": "The film's valence edge less the substrate's.", "conduction_offset_eV": "The film's conduction edge less the substrate's.", "work_of_separation_J_per_m2": "The energy to part the interface into two relaxed slabs, with the film still strained.", "shortest_distance_across_A": "The shortest distance between an atom of the substrate and one of the film.", "interface_dipole_eV": "How far joining raises the film's levels against the substrate's, from where a common vacuum level puts them."}, "search": ["the learned potential PET-MAD, with D3's dispersion, relaxed 32 placings, and has a work of separation of 0.49 J/m² for this one", "MgO ends, before relaxing and in one cell of its face, in MgO, MgO at 2.1 Å", "CrCl₃ ends, before relaxing and in one cell of its face, in Cl₃, Cr₂ at 1.3 Å, Cl₃ at 2.7 Å", "the potential has no spin, and was given Al in place of Cr", "in the search, magnetic CrCl₃ kept its bulk's structure throughout"], "other_endings": [], "bonding": "shortest distance across 3.05 Å (Cl–Mg, the film's atom first); contacts within 1.17 times their covalent radii and 0.7 Å of both atoms' shortest: none", "magnetism": ["bulk CrCl₃ is ferromagnetic, with 3.0 µB on Cr and 3.0 µB for each formula unit, which came lowest from 8 collinear starts in VASP's r²SCAN before it was relaxed, though another nearly ties with it; longer and non-collinear orders weren't tried, and the real crystal's may differ", "in our DFT code's spheres, which differ from VASP's, its magnetic atoms nearest the interface have 2.7 µB on Cr, against 2.7 µB on Cr at the bare face; inside the slab they have 2.7 µB on Cr", "with spins started as in the bulk, the joined cell has 72.0 µB, and its parts 72.0"], "moments_of_the_structures_atoms_bohr_magnetons": [0.0, -0.0, 0.0, 0.0, 0.0, 0.0, 0.0, -0.0, -0.0, -0.0, -0.0, -0.0, 0.0, -0.0, -0.0, -0.0, 0.0, -0.0, 0.0, -0.0, 0.0, 0.0, 0.0, 0.0, -0.0, -0.0, -0.0, -0.0, -0.0, -0.0, -0.0, -0.0, 0.0, -0.0, 0.0, -0.0, 0.0, -0.0, 0.0, -0.0, -0.0, 0.0, 0.0, -0.0, -0.0, -0.0, -0.0, -0.0, -0.0, -0.0, -0.0, -0.0, 0.0, -0.0, 0.0, -0.0, -0.0, 0.0, 0.0, 0.0, -0.0, -0.0, 0.0, -0.0, 0.0, -0.0, 0.0, -0.0, -0.0, -0.0, 0.0, -0.0, -0.0, 0.0, -0.0, -0.0, -0.0, -0.0, -0.0, -0.0, 0.0, -0.0, 0.0, -0.0, -0.0, -0.0, -0.0, -0.0, 0.0, -0.0, 0.0, 0.0, -0.0, -0.0, -0.0, -0.0, 0.0, 0.0, 0.0, -0.0, 0.0, -0.0, 0.0, -0.0, -0.0, -0.0, 0.0, -0.0, -0.0, -0.0, 0.0, -0.0, -0.0, -0.0, 0.0, -0.0, -0.0, -0.0, 0.0, -0.0, 0.0, -0.0, -0.0, -0.0, 0.0, -0.0, -0.0, -0.0, 0.0, -0.0, 0.0, -0.0, 0.0, -0.0, -0.0, -0.0, 0.0, -0.0, -0.0, -0.0, -0.0, -0.0, 0.0, -0.0, 0.0, 0.0, -0.0, -0.0, 0.0, 0.0, -0.0, -0.0, 0.0, -0.0, -0.0, -0.0, -0.0, -0.0, -0.0, -0.0, 0.0, -0.0, 0.0, 0.0, 0.0, -0.0, -0.0, -0.0, 0.0, -0.0, -0.0, -0.0, 0.0, -0.0, -0.0, -0.0, -0.0, -0.0, 0.0, -0.0, -0.0, -0.01, -0.01, 2.66, 2.66, -0.0, -0.01, -0.01, -0.0, -0.01, -0.01, 2.66, 2.66, -0.0, -0.01, -0.01, -0.0, -0.01, -0.01, 2.66, 2.66, -0.0, -0.01, -0.01, -0.01, -0.0, -0.01, 2.68, 2.68, -0.01, -0.0, -0.01, -0.0, -0.01, -0.01, 2.66, 2.66, -0.0, -0.01, -0.01, -0.0, -0.01, -0.01, 2.66, 2.66, -0.0, -0.01, -0.01, -0.0, -0.01, -0.01, 2.66, 2.66, -0.0, -0.01, -0.01, -0.01, -0.01, -0.0, 2.68, 2.67, -0.0, -0.01, -0.01, -0.0, -0.01, -0.01, 2.66, 2.66, -0.0, -0.01, -0.01, -0.0, -0.01, -0.01, 2.66, 2.66, -0.0, -0.01, -0.01, -0.0, -0.01, -0.01, 2.66, 2.66, -0.0, -0.01, -0.01, -0.01, -0.01, -0.01, 2.68, 2.68, -0.01, -0.01, -0.01], "structure": {"cell_A": [[-5.918, 0.0, 0.0], [-2.959, -14.795, 0.0], [0.0, 0.0, 53.76]], "symbols": "Mg O Mg O Mg O Mg O Mg O Mg O Mg O Mg O Mg O Mg O Mg O Mg O Mg O Mg O Mg O Mg O Mg O Mg O Mg O Mg O Mg O Mg O Mg O Mg O Mg O Mg O Mg O Mg O Mg O Mg O Mg O Mg O Mg O Mg O Mg O Mg O Mg O Mg O Mg O Mg O Mg O Mg O Mg O Mg O Mg O Mg O Mg O Mg O Mg O Mg O Mg O Mg O Mg O Mg O Mg O Mg O Mg O Mg O Mg O Mg O Mg O Mg O Mg O Mg O Mg O Mg O Mg O Mg O Mg O Mg O Mg O Mg O Mg O Mg O Mg O Mg O Mg O Mg O Mg O Mg O Mg O Mg O Mg O Mg O Mg O Mg O Mg O Mg O Mg O Mg O Cl Cl Cl Cr Cr Cl Cl Cl Cl Cl Cl Cr Cr Cl Cl Cl Cl Cl Cl Cr Cr Cl Cl Cl Cl Cl Cl Cr Cr Cl Cl Cl Cl Cl Cl Cr Cr Cl Cl Cl Cl Cl Cl Cr Cr Cl Cl Cl Cl Cl Cl Cr Cr Cl Cl Cl Cl Cl Cl Cr Cr Cl Cl Cl Cl Cl Cl Cr Cr Cl Cl Cl Cl Cl Cl Cr Cr Cl Cl Cl Cl Cl Cl Cr Cr Cl Cl Cl Cl Cl Cl Cr Cr Cl Cl Cl", "substrate_atoms": 180, "positions_from_the_learned_potential_A": [[-5.92, -11.84, 6.8], [-4.44, -10.36, 6.78], [-4.44, -10.36, 8.88], [-5.92, -11.84, 8.9], [-2.96, -8.88, 10.98], [-4.44, -10.36, 11.0], [-4.44, -10.36, 13.08], [-5.92, -8.88, 13.08], [-5.92, -11.84, 15.17], [-4.44, -10.36, 15.17], [-4.44, -10.36, 17.26], [-2.96, -11.84, 17.26], [-5.92, -11.84, 19.37], [-4.44, -10.36, 19.34], [-4.44, -10.36, 21.46], [-5.92, -11.84, 21.43], [-5.92, -11.84, 23.54], [-4.44, -10.36, 23.54], [-5.92, -8.88, 6.8], [-4.44, -7.4, 6.78], [-4.44, -7.4, 8.88], [-5.92, -8.88, 8.9], [-2.96, -5.92, 10.98], [-4.44, -7.4, 11.0], [-4.44, -7.4, 13.08], [-5.92, -5.92, 13.08], [-5.92, -8.88, 15.17], [-4.44, -7.4, 15.17], [-4.44, -7.4, 17.26], [-2.96, -8.88, 17.26], [-5.92, -8.88, 19.37], [-4.44, -7.4, 19.34], [-4.43, -7.4, 21.47], [-5.92, -8.88, 21.43], [-5.92, -8.88, 23.54], [-4.43, -7.4, 23.53], [-5.92, -5.92, 6.8], [-4.44, -4.44, 6.78], [-4.44, -4.44, 8.88], [-5.92, -5.92, 8.9], [-2.96, -2.96, 10.98], [-4.44, -4.44, 11.0], [-4.44, -4.44, 13.08], [-5.92, -2.96, 13.08], [-5.92, -5.92, 15.17], [-4.44, -4.44, 15.17], [-4.44, -4.44, 17.26], [-2.96, -5.92, 17.26], [-5.92, -5.92, 19.37], [-4.44, -4.44, 19.34], [-4.43, -4.44, 21.46], [-5.92, -5.92, 21.43], [-5.92, -5.92, 23.54], [-4.44, -4.44, 23.54], [-5.92, -2.96, 6.8], [-4.44, -1.48, 6.78], [-4.44, -1.48, 8.88], [-5.92, -2.96, 8.9], [-2.96, -0.0, 10.98], [-4.44, -1.48, 11.0], [-4.44, -1.48, 13.08], [-0.0, -0.0, 13.08], [-5.92, -2.96, 15.17], [-4.44, -1.48, 15.17], [-4.44, -1.48, 17.26], [-2.96, -2.96, 17.26], [-5.92, -2.96, 19.37], [-4.44, -1.48, 19.34], [-4.44, -1.48, 21.47], [-5.92, -2.96, 21.43], [-5.92, -2.96, 23.54], [-4.44, -1.48, 23.54], [-2.96, -11.84, 6.8], [-7.4, -10.36, 6.78], [-7.4, -10.36, 8.88], [-2.96, -11.84, 8.9], [-5.92, -8.88, 10.98], [-7.4, -10.36, 11.0], [-7.4, -10.36, 13.08], [-2.96, -8.88, 13.08], [-2.96, -11.84, 15.17], [-7.4, -10.36, 15.17], [-7.4, -10.36, 17.26], [-5.92, -11.84, 17.26], [-2.96, -11.84, 19.37], [-7.4, -10.36, 19.34], [-7.4, -10.36, 21.46], [-2.96, -11.84, 21.43], [-2.96, -11.84, 23.55], [-7.4, -10.36, 23.54], [-2.96, -8.88, 6.8], [-1.48, -7.4, 6.78], [-1.48, -7.4, 8.88], [-2.96, -8.88, 8.9], [-5.92, -5.92, 10.98], [-1.48, -7.4, 11.0], [-1.48, -7.4, 13.08], [-2.96, -5.92, 13.08], [-2.96, -8.88, 15.17], [-1.48, -7.4, 15.17], [-1.48, -7.4, 17.26], [-5.92, -8.88, 17.26], [-2.96, -8.88, 19.37], [-7.4, -7.4, 19.34], [-1.48, -7.4, 21.47], [-2.96, -8.88, 21.43], [-2.96, -8.88, 23.56], [-7.4, -7.4, 23.54], [-2.96, -5.92, 6.8], [-1.48, -4.44, 6.78], [-1.48, -4.44, 8.88], [-2.96, -5.92, 8.9], [-5.92, -2.96, 10.98], [-1.48, -4.44, 11.0], [-1.48, -4.44, 13.08], [-2.96, -2.96, 13.08], [-2.96, -5.92, 15.17], [-1.48, -4.44, 15.17], [-1.48, -4.44, 17.26], [-5.92, -5.92, 17.26], [-2.96, -5.92, 19.37], [-1.48, -4.44, 19.34], [-1.48, -4.44, 21.46], [-2.96, -5.92, 21.43], [-2.96, -5.91, 23.56], [-1.48, -4.44, 23.53], [-2.96, -2.96, 6.8], [-1.48, -1.48, 6.78], [-1.48, -1.48, 8.88], [-2.96, -2.96, 8.9], [-0.0, -0.0, 10.98], [-1.48, -1.48, 11.0], [-1.48, -1.48, 13.08], [-2.96, -0.0, 13.08], [-2.96, -2.96, 15.17], [-1.48, -1.48, 15.17], [-1.48, -1.48, 17.26], [-5.92, -2.96, 17.26], [-2.96, -2.96, 19.37], [-1.48, -1.48, 19.34], [-1.48, -1.48, 21.47], [-2.96, -2.96, 21.43], [-2.95, -2.95, 23.55], [-1.48, -1.48, 23.54], [-2.96, -0.0, 6.8], [-4.44, -13.32, 6.78], [-4.44, -13.32, 8.88], [-2.96, -0.0, 8.9], [-2.96, -11.84, 10.98], [-4.44, -13.32, 11.0], [-4.44, -13.32, 13.08], [-5.92, -11.84, 13.08], [-2.96, -0.0, 15.17], [-4.44, -13.32, 15.17], [-4.44, -13.32, 17.26], [-0.0, -0.0, 17.26], [-5.92, -14.8, 19.37], [-4.44, -13.32, 19.34], [-4.43, -13.32, 21.47], [-5.92, -14.79, 21.43], [-5.92, -14.79, 23.56], [-4.44, -13.31, 23.54], [-0.0, -0.0, 6.8], [-7.4, -13.32, 6.78], [-7.4, -13.32, 8.88], [-0.0, -0.0, 8.9], [-5.92, -11.84, 10.98], [-7.4, -13.32, 11.0], [-7.4, -13.32, 13.08], [-2.96, -11.84, 13.08], [0.0, 0.0, 15.17], [-7.4, -13.32, 15.17], [-7.4, -13.32, 17.26], [-2.96, -0.0, 17.26], [-5.92, -0.0, 19.37], [-7.4, -13.32, 19.34], [-7.4, -13.32, 21.47], [-8.87, -14.8, 21.43], [-5.92, -0.0, 23.56], [-7.4, -13.32, 23.54], [-1.1, -2.34, 46.98], [-3.9, -4.08, 46.98], [-6.85, -5.54, 46.98], [-1.98, -3.99, 45.62], [-1.98, -0.7, 45.61], [-2.85, -2.35, 44.25], [-3.02, -5.54, 44.25], [-5.98, -4.08, 44.25], [-4.06, -3.98, 41.09], [-3.9, -0.79, 41.09], [-0.93, -2.25, 41.09], [-4.94, -5.63, 39.73], [-4.94, -2.34, 39.72], [-5.81, -3.99, 38.36], [-3.02, -2.25, 38.36], [-5.98, -0.79, 38.36], [-7.02, -5.63, 35.2], [-0.94, -2.44, 35.2], [-3.89, -3.9, 35.2], [-4.94, -2.34, 33.84], [-1.98, -3.99, 33.83], [-5.81, -0.7, 32.47], [-5.98, -3.89, 32.47], [-3.02, -2.44, 32.47], [-1.1, -2.34, 29.32], [-3.9, -4.08, 29.32], [-6.85, -5.54, 29.32], [-1.98, -3.99, 27.95], [-1.98, -0.7, 27.95], [-2.85, -2.35, 26.58], [-3.02, -5.54, 26.58], [-5.98, -4.08, 26.58], [-4.06, -7.27, 46.98], [-6.86, -9.01, 46.98], [-3.89, -10.47, 46.98], [-4.94, -8.92, 45.62], [-4.94, -5.63, 45.61], [-5.81, -7.28, 44.25], [-5.98, -10.47, 44.25], [-3.02, -9.01, 44.25], [-7.02, -8.92, 41.09], [-6.86, -5.73, 41.09], [-3.89, -7.18, 41.09], [-7.9, -10.56, 39.73], [-1.98, -7.28, 39.72], [-2.85, -8.92, 38.36], [-5.98, -7.18, 38.36], [-3.02, -5.72, 38.36], [-4.06, -10.56, 35.2], [-3.9, -7.37, 35.2], [-6.85, -8.83, 35.2], [-1.98, -7.28, 33.84], [-4.94, -8.92, 33.83], [-2.85, -5.63, 32.47], [-3.02, -8.82, 32.47], [-5.98, -7.37, 32.47], [-4.06, -7.27, 29.32], [-6.86, -9.01, 29.32], [-3.89, -10.47, 29.32], [-4.94, -8.92, 27.95], [-4.94, -5.63, 27.95], [-5.81, -7.28, 26.58], [-5.98, -10.47, 26.58], [-3.02, -9.01, 26.58], [-7.02, -12.2, 46.98], [-3.9, -13.95, 46.98], [-3.89, -0.61, 46.98], [-7.9, -13.85, 45.62], [-7.9, -10.56, 45.61], [-2.85, -12.21, 44.25], [-5.98, -0.61, 44.25], [-5.98, -13.94, 44.25], [-4.06, -13.85, 41.09], [-3.9, -10.66, 41.09], [-6.85, -12.12, 41.09], [-1.98, -0.7, 39.73], [-4.94, -12.21, 39.72], [-5.81, -13.85, 38.36], [-3.02, -12.11, 38.36], [-5.98, -10.65, 38.36], [-4.06, -0.7, 35.2], [-6.86, -12.3, 35.2], [-3.89, -13.76, 35.2], [-4.94, -12.21, 33.84], [-7.9, -13.85, 33.83], [-5.81, -10.57, 32.47], [-5.98, -13.76, 32.47], [-3.02, -12.3, 32.47], [-7.02, -12.2, 29.32], [-3.9, -13.95, 29.32], [-3.89, -0.61, 29.32], [-7.9, -13.85, 27.95], [-7.9, -10.56, 27.95], [-2.85, -12.21, 26.58], [-5.98, -0.61, 26.58], [-5.98, -13.94, 26.58]], "relaxed_positions_A": [[-5.92, -11.84, 6.8], [-4.44, -10.36, 6.78], [-4.44, -10.36, 8.88], [-5.92, -11.84, 8.9], [-2.96, -8.88, 10.98], [-4.44, -10.36, 11.0], [-4.44, -10.36, 13.08], [-5.92, -8.88, 13.08], [-5.92, -11.84, 15.17], [-4.44, -10.36, 15.17], [-4.44, -10.36, 17.26], [-2.96, -11.84, 17.26], [-5.92, -11.84, 19.36], [-4.44, -10.36, 19.36], [-4.44, -10.36, 21.46], [-5.92, -11.84, 21.46], [-5.92, -11.84, 23.54], [-4.44, -10.36, 23.58], [-5.92, -8.88, 6.8], [-4.44, -7.4, 6.78], [-4.44, -7.4, 8.88], [-5.92, -8.88, 8.9], [-2.96, -5.92, 10.98], [-4.44, -7.4, 11.0], [-4.44, -7.4, 13.08], [-5.92, -5.92, 13.08], [-5.92, -8.88, 15.17], [-4.44, -7.4, 15.17], [-4.44, -7.4, 17.26], [-2.96, -8.88, 17.26], [-5.92, -8.88, 19.36], [-4.44, -7.4, 19.36], [-4.44, -7.4, 21.46], [-5.92, -8.88, 21.46], [-5.92, -8.88, 23.54], [-4.44, -7.4, 23.58], [-5.92, -5.92, 6.8], [-4.44, -4.44, 6.78], [-4.44, -4.44, 8.88], [-5.92, -5.92, 8.9], [-2.96, -2.96, 10.98], [-4.44, -4.44, 11.0], [-4.44, -4.44, 13.08], [-5.92, -2.96, 13.08], [-5.92, -5.92, 15.17], [-4.44, -4.44, 15.17], [-4.44, -4.44, 17.26], [-2.96, -5.92, 17.26], [-5.92, -5.92, 19.36], [-4.44, -4.44, 19.36], [-4.44, -4.44, 21.46], [-5.92, -5.92, 21.46], [-5.92, -5.92, 23.54], [-4.44, -4.44, 23.58], [-5.92, -2.96, 6.8], [-4.44, -1.48, 6.78], [-4.44, -1.48, 8.88], [-5.92, -2.96, 8.9], [-2.96, -0.0, 10.98], [-4.44, -1.48, 11.0], [-4.44, -1.48, 13.08], [0.0, 0.0, 13.08], [-5.92, -2.96, 15.17], [-4.44, -1.48, 15.17], [-4.44, -1.48, 17.26], [-2.96, -2.96, 17.26], [-5.92, -2.96, 19.36], [-4.44, -1.48, 19.36], [-4.44, -1.48, 21.46], [-5.92, -2.96, 21.46], [-5.92, -2.96, 23.54], [-4.44, -1.48, 23.58], [-2.96, -11.84, 6.8], [-7.4, -10.36, 6.78], [-7.4, -10.36, 8.88], [-2.96, -11.84, 8.9], [-5.92, -8.88, 10.98], [-7.4, -10.36, 11.0], [-7.4, -10.36, 13.08], [-2.96, -8.88, 13.08], [-2.96, -11.84, 15.17], [-7.4, -10.36, 15.17], [-7.4, -10.36, 17.26], [-5.92, -11.84, 17.26], [-2.96, -11.84, 19.36], [-7.4, -10.36, 19.36], [-7.4, -10.36, 21.46], [-2.96, -11.84, 21.46], [-2.96, -11.84, 23.55], [-7.4, -10.36, 23.58], [-2.96, -8.88, 6.8], [-1.48, -7.4, 6.78], [-1.48, -7.4, 8.88], [-2.96, -8.88, 8.9], [-5.92, -5.92, 10.98], [-1.48, -7.4, 11.0], [-1.48, -7.4, 13.08], [-2.96, -5.92, 13.08], [-2.96, -8.88, 15.17], [-1.48, -7.4, 15.17], [-1.48, -7.4, 17.26], [-5.92, -8.88, 17.26], [-2.96, -8.88, 19.36], [-7.4, -7.4, 19.36], [-1.48, -7.4, 21.46], [-2.96, -8.88, 21.46], [-2.96, -8.88, 23.55], [-7.4, -7.4, 23.58], [-2.96, -5.92, 6.8], [-1.48, -4.44, 6.78], [-1.48, -4.44, 8.88], [-2.96, -5.92, 8.9], [-5.92, -2.96, 10.98], [-1.48, -4.44, 11.0], [-1.48, -4.44, 13.08], [-2.96, -2.96, 13.08], [-2.96, -5.92, 15.17], [-1.48, -4.44, 15.17], [-1.48, -4.44, 17.26], [-5.92, -5.92, 17.26], [-2.96, -5.92, 19.36], [-1.48, -4.44, 19.36], [-1.48, -4.44, 21.46], [-2.96, -5.92, 21.46], [-2.96, -5.92, 23.55], [-1.48, -4.44, 23.58], [-2.96, -2.96, 6.8], [-1.48, -1.48, 6.78], [-1.48, -1.48, 8.88], [-2.96, -2.96, 8.9], [-0.0, -0.0, 10.98], [-1.48, -1.48, 11.0], [-1.48, -1.48, 13.08], [-2.96, 0.0, 13.08], [-2.96, -2.96, 15.17], [-1.48, -1.48, 15.17], [-1.48, -1.48, 17.26], [-5.92, -2.96, 17.26], [-2.96, -2.96, 19.36], [-1.48, -1.48, 19.36], [-1.48, -1.48, 21.46], [-2.96, -2.96, 21.46], [-2.96, -2.96, 23.55], [-1.48, -1.48, 23.58], [-2.96, -0.0, 6.8], [-4.44, -13.32, 6.78], [-4.44, -13.32, 8.88], [-2.96, -0.0, 8.9], [-2.96, -11.84, 10.98], [-4.44, -13.32, 11.0], [-4.44, -13.32, 13.08], [-5.92, -11.84, 13.08], [-2.96, 0.0, 15.17], [-4.44, -13.32, 15.17], [-4.44, -13.32, 17.26], [0.0, 0.0, 17.26], [-5.92, -14.8, 19.36], [-4.44, -13.32, 19.36], [-4.44, -13.32, 21.46], [-5.92, -14.79, 21.46], [-5.92, -14.79, 23.55], [-4.44, -13.31, 23.58], [-0.0, -0.0, 6.8], [-7.4, -13.32, 6.78], [-7.4, -13.32, 8.88], [-0.0, -0.0, 8.9], [-5.92, -11.84, 10.98], [-7.4, -13.32, 11.0], [-7.4, -13.32, 13.08], [-2.96, -11.84, 13.08], [0.0, 0.0, 15.17], [-7.4, -13.32, 15.17], [-7.4, -13.32, 17.26], [-2.96, 0.0, 17.26], [-5.92, 0.0, 19.36], [-7.4, -13.32, 19.36], [-7.4, -13.32, 21.46], [-8.88, -14.8, 21.46], [-5.92, -0.0, 23.55], [-7.4, -13.32, 23.58], [-1.07, -2.34, 46.93], [-3.87, -4.08, 46.93], [-6.82, -5.54, 46.93], [-1.95, -3.99, 45.57], [-1.95, -0.7, 45.56], [-2.82, -2.34, 44.2], [-2.99, -5.53, 44.2], [-5.95, -4.08, 44.2], [-4.03, -3.98, 41.04], [-3.87, -0.79, 41.04], [-0.9, -2.25, 41.04], [-4.91, -5.63, 39.68], [-4.91, -2.34, 39.67], [-5.78, -3.99, 38.31], [-2.99, -2.25, 38.31], [-5.95, -0.79, 38.31], [-6.99, -5.63, 35.15], [-0.91, -2.44, 35.15], [-3.86, -3.89, 35.15], [-4.91, -2.34, 33.79], [-1.95, -3.99, 33.79], [-5.78, -0.7, 32.42], [-5.95, -3.89, 32.42], [-2.99, -2.43, 32.42], [-1.08, -2.34, 29.31], [-3.88, -4.05, 29.31], [-6.84, -5.57, 29.32], [-1.98, -4.01, 27.96], [-1.98, -0.69, 27.93], [-2.89, -2.36, 26.59], [-3.02, -5.59, 26.61], [-5.98, -4.05, 26.6], [-4.03, -7.27, 46.93], [-6.83, -9.01, 46.93], [-3.86, -10.47, 46.93], [-4.91, -8.92, 45.57], [-4.91, -5.63, 45.56], [-5.78, -7.28, 44.2], [-5.95, -10.47, 44.2], [-2.99, -9.01, 44.2], [-6.99, -8.91, 41.04], [-6.83, -5.72, 41.04], [-3.86, -7.18, 41.04], [-7.87, -10.56, 39.68], [-1.95, -7.27, 39.67], [-2.82, -8.92, 38.31], [-5.95, -7.18, 38.31], [-2.99, -5.72, 38.31], [-4.03, -10.56, 35.15], [-3.87, -7.37, 35.15], [-6.82, -8.83, 35.15], [-1.95, -7.27, 33.79], [-4.91, -8.92, 33.79], [-2.82, -5.63, 32.42], [-2.99, -8.82, 32.42], [-5.95, -7.36, 32.42], [-4.04, -7.27, 29.33], [-6.85, -8.98, 29.31], [-3.88, -10.51, 29.3], [-4.94, -8.93, 27.96], [-4.94, -5.62, 27.96], [-5.85, -7.27, 26.61], [-5.98, -10.49, 26.59], [-3.02, -8.96, 26.6], [-6.99, -12.2, 46.93], [-3.87, -13.94, 46.93], [-3.86, -0.61, 46.93], [-7.87, -13.85, 45.57], [-7.87, -10.56, 45.56], [-2.82, -12.21, 44.2], [-5.95, -0.6, 44.2], [-5.95, -13.94, 44.2], [-4.03, -13.85, 41.04], [-3.87, -10.66, 41.04], [-6.82, -12.11, 41.04], [-1.95, -0.7, 39.68], [-4.91, -12.21, 39.67], [-5.78, -13.85, 38.31], [-2.99, -12.11, 38.31], [-5.95, -10.65, 38.31], [-4.03, -0.69, 35.15], [-6.83, -12.3, 35.15], [-3.86, -13.76, 35.15], [-4.91, -12.21, 33.79], [-7.87, -13.85, 33.79], [-5.78, -10.56, 32.42], [-5.95, -13.75, 32.42], [-2.99, -12.3, 32.42], [-7.0, -12.21, 29.3], [-3.89, -13.91, 29.29], [-3.89, -0.64, 29.29], [-7.9, -13.87, 27.93], [-7.89, -10.54, 27.94], [-2.89, -12.19, 26.58], [-5.99, -0.64, 26.57], [-5.99, -13.92, 26.57]], "largest_force_eV_per_A": 0.039}, "notes_on_the_results": {"warnings": ["Real CrCl₃ is an antiferromagnet, whose ferromagnetic layers alternate in direction."]}, "run_times": ["structure search with the learned potential PET-MAD and D3 (276 atoms): 273 s on 16 vCPUs (AMD EPYC).", "r²SCAN+rVV10 potentials and edges of a bulk crystal in our DFT code, 2 runs (2 to 8 atoms): 6 to 11 s each on 16 vCPUs (AMD EPYC, Intel Xeon).", "HSE06 band edges of a bulk crystal in our DFT code, 2 runs (2 to 8 atoms): 4 to 15 s each on 16 vCPUs (AMD EPYC).", "r²SCAN+rVV10 relaxation of a slab in our DFT code (276 atoms): 3,337 s on 60 vCPUs (Intel Xeon).", "r²SCAN+rVV10 single point of a slab in our DFT code (276 atoms): 1,846 s on 60 vCPUs (Intel Xeon).", "r²SCAN+rVV10 relaxation of a slab in our DFT code, 2 runs (96 to 180 atoms): 207 to 225 s each on 16 vCPUs (AMD EPYC).", "r²SCAN+rVV10 single point of a slab in our DFT code, 2 runs (96 to 180 atoms): 40 to 180 s each on 16 vCPUs (AMD EPYC, Intel Xeon)."]}